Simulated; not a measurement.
{"formula": "Sc2(TeO3)3", "space_group": "Pnma", "property": "Bader charges", "method": {"name": "r²SCAN, with Bader's analysis of the density", "program": "our DFT code", "known_error": "In our tests on over 100 crystals, our DFT code's and VASP's mean charges of an element differed by 0.01 e in the median, and by about 0.3 e at most, in perchlorates, where our DFT code's match a calculation with all the electrons."}, "notes": ["Sites are numbered by element in the order of the structure's list, and are given only where an element's atoms differ by 0.05 e or more.", "A Bader charge is not an oxidation state: in a salt it's usually smaller, and in an alloy it also counts how the atoms share the space.", "Our own script averages the atoms' charges, and gives any maximum of the density on a bond between two like atoms of a non-metal or metalloid to those atoms.", "The values leave out spin–orbit coupling.", "The remaining notes are on the crystal's structure and ground state.", "The gap in r²SCAN is typically 20 to 30% too narrow, by our tests."], "structure": {"cell": {"a": 8.037, "b": 18.213, "c": 5.398}, "sites": [["Sc", "8d", 0.1854, 0.0637, 0.2094], ["Te", "4c", 0.1488, 0.25, 0.2732], ["Te", "8d", 0.135, 0.6292, 0.1882], ["O", "4c", 0.3533, 0.25, 0.45], ["O", "8d", 0.0626, 0.5716, 0.9038], ["O", "8d", 0.1513, 0.1227, 0.5371], ["O", "8d", 0.182, 0.5407, 0.3794], ["O", "8d", 0.2058, 0.1719, 0.0538]], "relaxed_in": "r²SCAN", "starting_structure": "a guess, made by putting other elements into another crystal's structure, and relaxing or resizing it with learned potentials"}, "values": {"mean_charges_e": {"Sc": 2.15, "Te": 2.42, "O": -1.29}, "charges_of_unlike_sites_e": {"Te1": 2.39, "Te2": 2.44, "O1": -1.25, "O2": -1.31, "O3": -1.27, "O4": -1.31, "O5": -1.28}, "mean_basin_volumes_Å3": {"Sc": 8.7, "Te": 16.8, "O": 14.4}}, "ground_state": {"method": "r²SCAN", "program": "our DFT code", "energy_above_hull_meV_per_atom": 0, "magnetic_order": "none"}, "run_times": {"this_property": ["Our DFT code, r²SCAN single point with Bader charges (56 atoms, 48 k-points): 42 s on 16 vCPUs (Intel Xeon)."]}}